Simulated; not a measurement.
{"material": "amorphous Si₆₅Al₂₉Ta₆ oxide", "family": "silicate, aluminate and oxynitride glasses", "design": {"Al": 29, "Mg": 0, "Sr": 0, "La": 0, "Y": 0, "Sc": 0, "Ta": 6, "Ti": 0, "nitrogen": 0}, "nominal_atomic_percent": {"Si": 22.53, "Al": 10.05, "Ta": 2.08, "O": 65.34}, "method": "One small cell of this glass, which a learned potential quenched from the melt. r²SCAN in the DFT code relaxed the atoms without spin, in a cell whose volume the potential had set, and HSE06 was run on the result. A gap lies between a cell's highest filled and lowest empty levels at Γ, so tail and defect states count. The formation energy is from the elements' crystals and O₂ and N₂ molecules, with no correction. The quench is many orders of magnitude faster than any real melt's, and the glass has no hydrogen or pores, so a deposited film may be denser or lighter. This composition may crystallise or unmix when it is really melted.", "check_against_measurements": "None of these values has been checked against measurements.", "atoms_in_the_cell": {"Al": 8, "O": 53, "Si": 18, "Ta": 2}, "shows_crystalline_order": false, "formation_energy_ev_per_atom": -2.966, "r2scan_gap_ev": 4.749, "hse06_gap_ev": 5.97, "relaxation": {"converged": true, "steps": 7, "energy_change_ev": -0.116, "largest_force_left_ev_per_angstrom": 0.037}, "structure_from_the_learned_potential": {"cubic_cell_side_angstrom": 10.577, "positions_angstrom": {"Al": [[8.217, 2.479, 10.051], [3.054, 6.667, 10.126], [1.371, 9.343, 9.052], [10.144, 9.547, 1.44], [1.777, 4.508, 3.531], [4.038, 9.726, 0.086], [10.138, 4.146, 9.082], [7.491, 9.052, 2.209]], "O": [[9.739, 0.673, 1.809], [6.254, 4.786, 0.315], [2.062, 2.284, 5.887], [8.314, 9.087, 0.594], [9.212, 6.461, 4.184], [0.647, 8.271, 4.965], [4.714, 6.235, 6.241], [10.095, 2.068, 6.14], [10.488, 5.526, 10.007], [3.843, 6.611, 8.638], [7.747, 2.581, 1.132], [7.42, 1.264, 9.202], [4.532, 5.952, 1.957], [4.062, 8.565, 6.946], [2.502, 5.109, 10.561], [1.077, 1.211, 8.184], [3.178, 10.406, 1.395], [4.155, 3.422, 0.911], [3.405, 0.371, 6.48], [5.662, 10.211, 10.44], [1.077, 9.26, 2.505], [8.944, 4.406, 5.917], [7.491, 6.77, 9.798], [0.635, 3.738, 7.796], [7.442, 9.225, 8.726], [7.089, 0.095, 2.776], [6.111, 8.038, 2.243], [5.796, 4.095, 5.573], [8.677, 2.553, 4.026], [2.638, 0.237, 4.003], [10.428, 7.585, 1.214], [3.149, 9.874, 9.043], [7.339, 6.318, 6.115], [1.752, 3.61, 2.056], [8.291, 4.158, 9.352], [6.229, 5.045, 8.122], [2.103, 6.779, 6.61], [9.121, 8.82, 2.899], [5.674, 3.847, 2.965], [3.571, 8.398, 3.016], [1.981, 2.375, 10.367], [0.403, 3.884, 4.375], [4.404, 2.086, 4.635], [3.377, 4.443, 4.24], [9.73, 7.996, 9.366], [4.026, 7.93, 0.485], [9.978, 6.76, 6.689], [1.292, 6.175, 3.149], [5.446, 0.077, 7.914], [1.588, 7.707, 9.891], [0.586, 10.454, 10.264], [10.015, 2.444, 9.877], [0.888, 8.928, 7.478]], "Si": [[9.718, 3.251, 5.077], [6.051, 5.392, 6.523], [4.024, 10.016, 7.586], [2.549, 3.655, 0.685], [8.174, 8.249, 9.758], [8.885, 6.016, 5.715], [4.601, 7.574, 2.038], [3.118, 1.258, 5.183], [7.011, 5.237, 9.525], [0.751, 7.695, 6.482], [0.787, 1.471, 9.779], [4.768, 3.666, 4.356], [5.191, 4.498, 1.541], [2.627, 9.755, 2.759], [6.522, 10.53, 9.118], [0.109, 7.056, 10.304], [3.635, 7.015, 7.116], [0.878, 2.345, 6.998]], "Ta": [[8.269, 1.5, 2.527], [0.031, 7.504, 3.351]]}}, "structure_relaxed_by_dft": {"cubic_cell_side_angstrom": 10.577, "positions_angstrom": {"Al": [[8.225, 2.448, 10.01], [3.072, 6.684, 10.136], [1.385, 9.36, 9.04], [10.102, 9.513, 1.521], [1.766, 4.496, 3.53], [4.04, 9.746, 0.086], [10.145, 4.156, 9.062], [7.472, 9.056, 2.242]], "O": [[9.73, 0.661, 1.811], [6.231, 4.786, 0.306], [2.056, 2.306, 5.838], [8.282, 9.067, 0.61], [9.266, 6.458, 4.24], [0.68, 8.206, 4.994], [4.707, 6.215, 6.248], [10.092, 2.065, 6.13], [10.479, 5.541, 9.992], [3.886, 6.67, 8.66], [7.75, 2.558, 1.082], [7.456, 1.219, 9.152], [4.521, 5.954, 1.961], [4.021, 8.562, 6.88], [2.501, 5.142, 0.015], [1.099, 1.242, 8.149], [3.151, 10.408, 1.392], [4.138, 3.432, 0.947], [3.394, 0.397, 6.499], [5.658, 10.239, 10.422], [1.06, 9.268, 2.545], [8.915, 4.39, 5.925], [7.513, 6.745, 9.802], [0.629, 3.758, 7.763], [7.416, 9.175, 8.728], [7.096, 0.13, 2.741], [6.093, 8.043, 2.27], [5.815, 4.103, 5.56], [8.676, 2.556, 4.01], [2.656, 0.239, 4.005], [10.415, 7.597, 1.224], [3.173, 9.855, 9.026], [7.342, 6.327, 6.132], [1.718, 3.602, 2.048], [8.288, 4.141, 9.339], [6.227, 5.046, 8.124], [2.099, 6.734, 6.676], [9.092, 8.815, 2.939], [5.697, 3.854, 2.965], [3.547, 8.392, 3.025], [1.989, 2.423, 10.336], [0.391, 3.917, 4.413], [4.415, 2.091, 4.633], [3.388, 4.446, 4.203], [9.729, 8.01, 9.374], [4.023, 7.95, 0.504], [9.984, 6.729, 6.733], [1.271, 6.167, 3.141], [5.472, 0.037, 7.87], [1.586, 7.717, 9.891], [0.626, 10.491, 10.228], [10.027, 2.449, 9.854], [0.882, 8.923, 7.48]], "Si": [[9.703, 3.247, 5.072], [6.055, 5.39, 6.52], [4.035, 9.999, 7.549], [2.542, 3.674, 0.701], [8.171, 8.235, 9.771], [8.887, 5.999, 5.753], [4.587, 7.576, 2.054], [3.132, 1.267, 5.18], [7.009, 5.228, 9.528], [0.762, 7.653, 6.52], [0.816, 1.496, 9.743], [4.777, 3.67, 4.353], [5.188, 4.5, 1.553], [2.62, 9.758, 2.768], [6.526, 10.503, 9.088], [0.111, 7.067, 10.302], [3.639, 7.011, 7.129], [0.881, 2.366, 6.958]], "Ta": [[8.273, 1.516, 2.504], [0.042, 7.495, 3.384]]}}, "run_times": ["a learned potential's quench at 7 K/ps in LAMMPS, 4 melts to a run, 4 runs (398 to 404 atoms): 4,171 to 4,236 s each on 4 vCPUs (AMD EPYC).", "a learned potential's quench of 6 small cells in LAMMPS (81 atoms): 181 s on 4 vCPUs (AMD EPYC).", "r²SCAN relaxation, 6 runs (81 to 83 atoms): 27 to 106 s each on 16 vCPUs (AMD EPYC, Intel Xeon).", "r²SCAN single point, 6 runs (81 to 83 atoms): 7 to 22 s each on 16 vCPUs (AMD EPYC).", "HSE06 single point, 6 runs (81 to 83 atoms): 15 to 29 s each on 16 vCPUs (AMD EPYC)."]}